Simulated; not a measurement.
{"material": "F-43m AlSb(110) on Imma SiB₃(010)", "family": "junctions of semiconductors and insulators", "design": {"substrate": "SiB3", "film": "AlSb", "fit": 1}, "method": "One abrupt interface between two stoichiometric slabs in vacuum, at 0 K, with the film strained to the substrate. Indices are on the axes of each space group's standard setting. Each crystal was relaxed beforehand in r²SCAN+rVV10 in VASP. The learned potential PET-MAD ranked its faces and endings, and with D3 chose the arrangement, and but for magnetic metals and some other magnets set the film's thinning and inner displacements and each slab's far face, which DFT holds as they are. r²SCAN+rVV10 in our DFT code (PAW, 480 eV, dipole correction) relaxed up to 6 Å on each side of the interface, and the same atoms of each slab alone, for up to three pairs of endings. The values are those of the pair with the highest work of separation less the cost of its two cuts, which is the potential's less what the bare slabs gain in DFT. Band edges are those of the unstrained bulk crystals in HSE06, plus any spin–orbit shift from r²SCAN in VASP, lined up by the atoms' potentials in each slab's middle, and followed to the interface along any field there.", "check_against_measurements": {"summary": "The valence offsets were compared with published measurements on 103 pairs, whatever face was measured, and the conduction offsets on 40, many of them derived from measured gaps. They were 0.91 and 0.93 eV off (root mean square). Half of the valence offsets were within 0.38 eV, but 19 missed by over 1 eV, and the worst by 3.9 eV. Sorted afterwards, those with a face that is said to be made neutral by a partly filled plane, or with a warning of a field, did no better than predicting no change, and those with a gap of over 6 eV were about 1.2 eV off. The work and the dipole are unchecked. About a fifth of the library was added after this comparison: most of its magnets, ordered alloys and semimetals, every crystal of over 24 atoms, and those with Pr, Nd or a noble gas.", "properties": {"valence offset": {"bar": "missed, with a mean error in a change of 0.92 eV, against a bar of 0.35 and 1.76 for predicting no change", "least_change_taken_as_resolved": "0.95 eV"}, "conduction offset": {"bar": "missed, with a mean error in a change of 0.70 eV, against a bar of 0.35 and 1.42 for predicting no change", "least_change_taken_as_resolved": "0.95 eV"}}}, "known_limit": "Our DFT code often warns that a k-mesh, which is shifted off Γ, lacks the crystal's symmetry. For 107 bulk crystals with that warning, the HSE06 gaps were within 0.1 eV of VASP's. Its effect on the slabs is untested.", "warnings": ["Only those faces of SiB₃ that have small cells were tried, so it may have one of lower energy.", "Nothing tests how far the two crystals would react in time, or whether this interface could be grown. Other faces, endings or oxygen contents can give very different values."], "caution": "Some of these results are doubtful; see the notes after them.", "substrate": {"formula": "SiB3", "space_group": "Imma", "lattice_lengths_A": [8.352, 12.542, 6.2], "face": "(010)", "cells_in_the_ending": 1, "outer_planes_before_relaxing": "Si₂, Si₂ at 1.2 Å, B₄ at 1.7 Å, B₄ at 2.2 Å (the cut goes through a plane of Si₄, and leaves it partly filled, with Si₂)", "on_the_relaxed_bare_face": "each element's outermost atom lies at a depth of 0.0 Å for Si and 1.9 Å for B", "hse06_gap_eV": 2.19, "r2scan_rvv10_gap_without_spin_orbit_coupling_eV": 1.53, "spin_orbit_coupling_included": false, "bare_ionisation_energy_eV": 6.87, "bare_electron_affinity_eV": 4.68}, "film": {"formula": "AlSb", "space_group": "F-43m", "lattice_lengths_A": [6.165, 6.165, 6.165], "face": "(110)", "cells_in_the_ending": 1, "outer_planes_before_relaxing": "AlSb, AlSb at 2.2 Å", "on_the_relaxed_bare_face": "each element's outermost atom lies at a depth of 0.0 Å for Sb and 0.8 Å for Al", "note": "The lattice lengths are the unstrained crystal's, and the bare levels the strained film's.", "hse06_gap_eV": 1.55, "r2scan_rvv10_gap_without_spin_orbit_coupling_eV": 1.45, "spin_orbit_coupling_included": true, "bare_ionisation_energy_eV": 4.96, "bare_electron_affinity_eV": 3.4}, "fit": "2 cells of AlSb(110) on 1 of SiB₃(010), with [001] along [001], in 51.8 Å² and 172 atoms; the film is strained by +0.6% and −4.2% in the plane and +0.8% along its normal", "values": {"valence_offset_eV": 0.55, "conduction_offset_eV": -0.08, "work_of_separation_J_per_m2": 2.0, "shortest_distance_across_A": 2.11, "interface_dipole_eV": -1.36, "alignment": "between types I and II, as the two conduction edges are nearly level"}, "standard_errors": {}, "definitions": {"valence_offset_eV": "The film's valence edge less the substrate's.", "conduction_offset_eV": "The film's conduction edge less the substrate's.", "work_of_separation_J_per_m2": "The energy to part the interface into two relaxed slabs, with the film still strained.", "shortest_distance_across_A": "The shortest distance between an atom of the substrate and one of the film.", "interface_dipole_eV": "How far joining raises the film's levels against the substrate's, from where a common vacuum level puts them."}, "search": ["the learned potential PET-MAD, with D3's dispersion, relaxed 32 placings, and has a work of separation of 2.05 J/m² for this one", "SiB₃ ends, before relaxing and in one cell of its face, in Si₂, Si₂ at 1.2 Å, B₄ at 1.7 Å, B₄ at 2.2 Å (the cut goes through a plane of Si₄, and leaves it partly filled, with Si₂)", "AlSb ends, before relaxing and in one cell of its face, in AlSb, AlSb at 2.2 Å"], "other_endings": [], "bonding": "shortest distance across 2.11 Å (Al–B, the film's atom first); contacts within 1.17 times their covalent radii and 0.7 Å of both atoms' shortest: Al–B 1.9 per nm² at 2.11 Å, Sb–B 1.9 per nm² at 2.32 Å, Al–Si 3.9 per nm² at 2.48–2.69 Å, Sb–Si 5.8 per nm² at 2.51–2.69 Å", "structure": {"cell_A": [[6.2, 0.0, 0.0], [0.0, 8.352, 0.0], [0.0, 0.0, 61.44]], "symbols": "Si Si Si Si B B B B B B B B B B B B B B B B B B B B B B B B Si Si Si Si Si Si Si Si B B B B B B B B B B B B B B B B B B B B B B B B Si Si Si Si Si Si Si Si B B B B B B B B B B B B B B B B B B B B B B B B Si Si Si Si Si Si Si Si B B B B B B B B B B B B B B B B B B B B B B B B Si Si Si Si Al Sb Al Sb Al Sb Al Sb Al Sb Al Sb Al Sb Al Sb Al Sb Al Sb Al Sb Al Sb Al Sb Al Sb Al Sb Al Sb Al Sb Al Sb Al Sb Al Sb Al Sb Al Sb", "substrate_atoms": 128, "positions_from_the_learned_potential_A": [[3.73, 2.21, 6.98], [6.02, 2.19, 6.58], [3.08, 4.14, 7.93], [6.2, 0.41, 7.97], [6.16, 3.22, 8.46], [3.13, 7.54, 8.6], [6.15, 4.95, 8.63], [3.14, 0.93, 8.47], [1.4, 4.17, 8.94], [1.7, 0.03, 8.94], [4.74, 4.17, 9.05], [4.54, 8.35, 9.04], [0.97, 2.71, 9.89], [2.12, 6.89, 9.84], [0.94, 5.65, 9.86], [2.14, 1.47, 9.89], [5.24, 5.65, 9.92], [4.07, 1.46, 9.95], [5.23, 2.71, 9.96], [4.06, 6.88, 9.91], [1.43, 4.19, 10.76], [1.66, 8.35, 10.76], [4.81, 4.18, 10.85], [4.48, 8.33, 10.85], [0.03, 5.11, 11.31], [3.07, 0.9, 11.31], [0.03, 3.27, 11.31], [3.06, 7.42, 11.3], [3.11, 4.18, 11.84], [6.18, 8.35, 11.84], [0.39, 6.11, 13.02], [2.71, 6.42, 13.02], [0.39, 2.24, 13.02], [2.71, 1.94, 13.02], [6.18, 0.0, 14.22], [3.12, 4.18, 14.22], [3.08, 7.43, 14.75], [0.02, 3.25, 14.75], [3.08, 0.93, 14.75], [0.02, 5.1, 14.75], [4.49, 0.0, 15.23], [4.81, 4.18, 15.23], [1.68, 0.0, 15.29], [1.42, 4.18, 15.29], [4.06, 6.89, 16.14], [5.24, 2.71, 16.14], [4.06, 1.46, 16.14], [5.24, 5.64, 16.14], [2.14, 1.46, 16.18], [0.96, 5.64, 16.18], [2.14, 6.89, 16.18], [0.96, 2.71, 16.18], [4.52, 0.0, 17.03], [4.78, 4.18, 17.03], [1.71, 0.0, 17.09], [1.39, 4.18, 17.09], [3.12, 0.93, 17.57], [6.18, 5.1, 17.57], [3.12, 7.43, 17.57], [6.18, 3.25, 17.57], [0.02, 0.0, 18.1], [3.08, 4.18, 18.1], [3.49, 1.94, 19.3], [5.81, 2.24, 19.3], [3.49, 6.42, 19.3], [5.81, 6.11, 19.3], [3.08, 4.18, 20.49], [0.02, 0.0, 20.49], [6.18, 3.25, 21.02], [3.12, 7.43, 21.02], [6.18, 5.1, 21.02], [3.12, 0.93, 21.02], [1.39, 4.18, 21.5], [1.71, 0.0, 21.5], [4.78, 4.18, 21.56], [4.52, 0.0, 21.56], [0.96, 2.71, 22.41], [2.14, 6.89, 22.41], [0.96, 5.64, 22.41], [2.14, 1.46, 22.41], [5.24, 5.64, 22.45], [4.06, 1.46, 22.45], [5.24, 2.71, 22.45], [4.06, 6.89, 22.45], [1.42, 4.18, 23.3], [1.68, 0.0, 23.3], [4.81, 4.18, 23.37], [4.49, 0.0, 23.37], [0.02, 5.1, 23.85], [3.08, 0.93, 23.85], [0.02, 3.25, 23.85], [3.08, 7.43, 23.85], [3.12, 4.18, 24.37], [6.18, 0.0, 24.37], [0.39, 6.11, 25.57], [2.71, 6.42, 25.57], [0.39, 2.24, 25.57], [2.71, 1.94, 25.57], [6.17, 0.01, 26.77], [3.12, 4.16, 26.76], [3.07, 7.45, 27.28], [0.02, 3.23, 27.28], [3.06, 0.94, 27.3], [0.02, 5.08, 27.26], [4.47, 0.03, 27.77], [4.82, 4.16, 27.74], [1.67, 0.01, 27.83], [1.41, 4.16, 27.81], [4.06, 6.9, 28.65], [5.24, 2.7, 28.68], [4.03, 1.48, 28.71], [5.22, 5.64, 28.64], [2.13, 1.46, 28.74], [0.96, 5.64, 28.68], [2.13, 6.88, 28.69], [0.95, 2.71, 28.74], [4.5, 0.02, 29.57], [4.77, 4.16, 29.52], [1.68, 8.33, 29.62], [1.4, 4.19, 29.59], [3.09, 0.86, 30.14], [6.17, 5.09, 30.06], [3.12, 7.43, 30.09], [6.17, 3.32, 30.1], [6.17, 8.34, 30.66], [3.11, 4.19, 30.6], [3.49, 6.19, 31.62], [5.85, 6.23, 31.66], [1.04, 7.83, 54.01], [2.34, 1.57, 54.86], [3.6, 1.57, 52.5], [5.22, 7.83, 52.35], [0.55, 7.83, 50.18], [2.16, 1.56, 50.23], [3.63, 1.56, 48.0], [5.23, 7.82, 48.0], [0.53, 7.82, 45.81], [2.13, 1.56, 45.81], [3.63, 1.56, 43.61], [5.23, 7.82, 43.61], [0.53, 7.82, 41.41], [2.13, 1.56, 41.41], [3.63, 1.56, 39.22], [5.23, 7.82, 39.22], [0.53, 7.85, 37.03], [2.12, 1.6, 36.96], [3.62, 1.7, 34.74], [5.04, 7.88, 34.99], [0.56, 0.13, 33.07], [2.86, 2.05, 32.1], [1.04, 3.66, 54.01], [2.34, 5.74, 54.86], [3.6, 5.75, 52.5], [5.22, 3.66, 52.35], [0.55, 3.65, 50.18], [2.16, 5.74, 50.23], [3.63, 5.73, 48.0], [5.23, 3.64, 48.0], [0.53, 3.64, 45.81], [2.13, 5.73, 45.81], [3.63, 5.73, 43.61], [5.23, 3.64, 43.61], [0.53, 3.64, 41.41], [2.13, 5.73, 41.41], [3.63, 5.73, 39.22], [5.23, 3.64, 39.22], [0.48, 3.64, 36.96], [2.1, 5.71, 37.11], [3.72, 5.58, 35.01], [5.44, 3.58, 34.56], [0.06, 2.41, 31.98], [1.69, 6.17, 33.36]], "relaxed_positions_A": [[3.73, 2.21, 6.98], [6.02, 2.19, 6.58], [3.08, 4.14, 7.93], [6.2, 0.41, 7.97], [6.16, 3.22, 8.46], [3.13, 7.54, 8.6], [6.15, 4.95, 8.63], [3.14, 0.93, 8.47], [1.4, 4.17, 8.94], [1.7, 0.03, 8.94], [4.74, 4.17, 9.05], [4.54, 8.35, 9.04], [0.97, 2.71, 9.89], [2.12, 6.89, 9.84], [0.94, 5.65, 9.86], [2.14, 1.47, 9.89], [5.24, 5.65, 9.92], [4.07, 1.46, 9.95], [5.23, 2.71, 9.96], [4.06, 6.88, 9.91], [1.43, 4.19, 10.76], [1.66, 8.35, 10.76], [4.81, 4.18, 10.85], [4.48, 8.33, 10.85], [0.03, 5.11, 11.31], [3.07, 0.9, 11.31], [0.03, 3.27, 11.31], [3.06, 7.42, 11.3], [3.11, 4.18, 11.84], [6.18, 8.35, 11.84], [0.39, 6.11, 13.02], [2.71, 6.42, 13.02], [0.39, 2.24, 13.02], [2.71, 1.94, 13.02], [6.18, 0.0, 14.22], [3.12, 4.18, 14.22], [3.08, 7.43, 14.75], [0.02, 3.25, 14.75], [3.08, 0.93, 14.75], [0.02, 5.1, 14.75], [4.49, 0.0, 15.23], [4.81, 4.18, 15.23], [1.68, 0.0, 15.29], [1.42, 4.18, 15.29], [4.06, 6.89, 16.14], [5.24, 2.71, 16.14], [4.06, 1.46, 16.14], [5.24, 5.64, 16.14], [2.14, 1.46, 16.18], [0.96, 5.64, 16.18], [2.14, 6.89, 16.18], [0.96, 2.71, 16.18], [4.52, 0.0, 17.03], [4.78, 4.18, 17.03], [1.71, 0.0, 17.09], [1.39, 4.18, 17.09], [3.12, 0.93, 17.57], [6.18, 5.1, 17.57], [3.12, 7.43, 17.57], [6.18, 3.25, 17.57], [0.02, 0.0, 18.1], [3.08, 4.18, 18.1], [3.49, 1.94, 19.3], [5.81, 2.24, 19.3], [3.49, 6.42, 19.3], [5.81, 6.11, 19.3], [3.08, 4.18, 20.49], [0.02, 0.0, 20.49], [6.18, 3.25, 21.02], [3.12, 7.43, 21.02], [6.18, 5.1, 21.02], [3.12, 0.93, 21.02], [1.39, 4.18, 21.5], [1.71, 0.0, 21.5], [4.78, 4.18, 21.56], [4.52, 0.0, 21.56], [0.96, 2.71, 22.41], [2.14, 6.89, 22.41], [0.96, 5.64, 22.41], [2.14, 1.46, 22.41], [5.24, 5.64, 22.45], [4.06, 1.46, 22.45], [5.24, 2.71, 22.45], [4.06, 6.89, 22.45], [1.42, 4.18, 23.3], [1.68, 0.0, 23.3], [4.81, 4.18, 23.37], [4.49, 0.0, 23.37], [0.02, 5.1, 23.85], [3.08, 0.93, 23.85], [0.02, 3.25, 23.85], [3.08, 7.43, 23.85], [3.12, 4.18, 24.37], [6.18, 0.0, 24.37], [0.39, 6.11, 25.57], [2.71, 6.42, 25.57], [0.39, 2.24, 25.57], [2.71, 1.94, 25.57], [6.17, 0.02, 26.77], [3.12, 4.16, 26.76], [3.08, 7.44, 27.29], [0.02, 3.23, 27.29], [3.07, 0.95, 27.31], [0.02, 5.09, 27.27], [4.48, 0.02, 27.78], [4.82, 4.16, 27.76], [1.67, 0.01, 27.84], [1.41, 4.16, 27.82], [4.06, 6.9, 28.67], [5.24, 2.7, 28.69], [4.04, 1.48, 28.72], [5.23, 5.64, 28.66], [2.13, 1.46, 28.75], [0.97, 5.63, 28.69], [2.13, 6.89, 28.71], [0.95, 2.71, 28.74], [4.51, 0.01, 29.58], [4.77, 4.16, 29.53], [1.69, 8.33, 29.64], [1.41, 4.18, 29.61], [3.09, 0.86, 30.15], [6.18, 5.08, 30.07], [3.13, 7.43, 30.11], [6.17, 3.3, 30.11], [6.17, 8.34, 30.66], [3.12, 4.2, 30.62], [3.46, 6.19, 31.65], [5.84, 6.21, 31.71], [1.01, 7.83, 54.09], [2.31, 1.56, 54.94], [3.57, 1.56, 52.58], [5.19, 7.83, 52.42], [0.53, 7.82, 50.25], [2.14, 1.56, 50.3], [3.61, 1.55, 48.08], [5.2, 7.82, 48.08], [0.51, 7.82, 45.88], [2.1, 1.55, 45.88], [3.61, 1.55, 43.69], [5.2, 7.82, 43.69], [0.51, 7.82, 41.49], [2.1, 1.55, 41.49], [3.61, 1.55, 39.29], [5.2, 7.82, 39.29], [0.52, 7.84, 37.1], [2.1, 1.6, 37.03], [3.56, 1.69, 34.77], [4.96, 7.86, 35.09], [0.4, 0.03, 33.1], [2.9, 2.07, 32.12], [1.01, 3.65, 54.09], [2.31, 5.74, 54.94], [3.57, 5.74, 52.58], [5.19, 3.65, 52.42], [0.53, 3.65, 50.25], [2.14, 5.74, 50.3], [3.61, 5.73, 48.08], [5.2, 3.64, 48.08], [0.51, 3.64, 45.88], [2.1, 5.73, 45.88], [3.61, 5.73, 43.69], [5.2, 3.64, 43.69], [0.51, 3.64, 41.49], [2.1, 5.73, 41.49], [3.61, 5.73, 39.29], [5.2, 3.64, 39.29], [0.44, 3.62, 37.04], [2.08, 5.68, 37.17], [3.72, 5.53, 35.09], [5.43, 3.53, 34.62], [0.16, 2.4, 32.01], [1.71, 6.19, 33.44]], "largest_force_eV_per_A": 0.015}, "notes_on_the_results": {"warnings": ["The slab of SiB₃ carries a field, by which its levels are put 0.19 eV higher at the interface than in its middle. The values are less sure for that.", "Alone, the slab of SiB₃ has states deep in its gap, as a face that isn't fully reconstructed does. Its bare levels, the dipole and the work may therefore be far from a real surface's, and so may the line-up where the crystals hardly bond.", "The joined cell has next to no gap in r²SCAN, so the offsets depend on how the states there are filled.", "The joined cell has rearranged, moving an atom of Al in AlSb by 1.5 Å, and another search could end elsewhere."]}, "run_times": ["structure search with the learned potential PET-MAD and D3 (172 atoms): 391 s on 16 vCPUs (AMD EPYC).", "r²SCAN+rVV10 potentials and edges of a bulk crystal in our DFT code, 2 runs (2 to 32 atoms): 8 to 14 s each on 16 vCPUs (AMD EPYC).", "HSE06 band edges of a bulk crystal in our DFT code, 2 runs (2 to 32 atoms): 15 to 16 s each on 16 vCPUs (AMD EPYC, Intel Xeon).", "r²SCAN+rVV10 relaxation of a slab in our DFT code, 3 runs (44 to 172 atoms): 32 to 476 s each on 16 vCPUs (AMD EPYC).", "r²SCAN+rVV10 single point of a slab in our DFT code, 3 runs (44 to 172 atoms): 36 to 259 s each on 16 vCPUs (AMD EPYC)."]}